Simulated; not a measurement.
{"formula": "ScMg3Ir8", "space_group": "P3m1", "property": "plasma frequency and Fermi velocity", "method": {"name": "r²SCAN", "program": "The DFT code and BoltzTraP2 26.3.1", "known_error": "In our tests on 28 metals, its plasma frequencies missed the measured ones by 13% in the median and were mostly too high, most of all in the magnets Fe and FeSn, at 1.7 and 2.6 times the measured."}, "notes": ["BoltzTraP2 interpolated the bands from 147 irreducible k-points. The sums over the Fermi surface are at 300 K, without spin–orbit coupling. The plasma frequency is Drude's, unscreened. All electrons are taken to have one mean free path λ, which isn't calculated. Correlations that make electrons heavier are left out."], "structure": {"cell": {"a": 5.168, "c": 8.433}, "sites": [["Sc", "1a", 0, 0, 0], ["Mg", "1a", 0, 0, 0.3659], ["Mg", "1b", "1/3", "2/3", 0.4942], ["Mg", "1b", "1/3", "2/3", 0.8515], ["Ir", "1c", "2/3", "1/3", 0.4236], ["Ir", "1c", "2/3", "1/3", 0.9227], ["Ir", "3d", 0.495, 0.505, 0.1744], ["Ir", "3d", 0.8381, 0.1619, 0.6751]], "relaxed_in": "r²SCAN", "starting_structure": "a guess, made by putting other elements into another crystal's structure, and relaxing or resizing it with learned potentials"}, "values": {"plasma_frequency_eV": 3.95, "rms_fermi_velocity_1e5_m_per_s": 4.16, "resistivity_times_mean_free_path_1e-16_ohm_m2": 13.8, "lowest_plasma_frequency_eV": 3.43, "highest_plasma_frequency_eV": 4.19, "resistivity_times_mean_free_path_along_best_axis_1e-16_ohm_m2": 12.7, "resistivity_times_mean_free_path_along_worst_axis_1e-16_ohm_m2": 16.6}, "ground_state": {"method": "r²SCAN", "program": "dft", "energy_above_hull_meV_per_atom": 0, "magnetic_order": "none"}, "notes_on_the_results": {"notes": ["The plasma frequency is 4.19 eV in the ab plane and 3.43 along c, with a root mean square of 3.95. On their own k-mesh, these sums have 0.56 states per eV and atom at the Fermi level.", "The resistivity times λ is 12.7 × 10⁻¹⁶ Ω m² in the ab plane and 16.6 along c, with a harmonic mean of 13.8."]}, "run_times": {"this_property": ["r²SCAN single point with band energies (12 atoms, 288 k-points, bands at 54 k-points): 36 s on 4 vCPUs (AMD EPYC).", "r²SCAN single point with band energies, 2 runs (12 atoms, 288 k-points): 19 s (bands at 147 k-points) and 31 s (bands at 320 k-points) on 16 vCPUs (AMD EPYC).", "BoltzTraP2, band interpolation and Boltzmann transport, 2 runs (12 atoms, 11 bands): 8 s (147 irreducible k-points) and 9 s (54 irreducible k-points) on 4 vCPUs (AMD EPYC).", "Together these used 17 vCPU-minutes."]}}